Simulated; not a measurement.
{"title": "Pd dissolved in V₂AlC", "series": ["Guests in V₂AlC, between the sites", "Guests in V₂AlC, on the Al site", "Guests in V₂AlC, on the C site", "Guests in V₂AlC, on the V site", "Pd in conducting carbides, between the sites", "Pd in conducting carbides, on a metal's site", "Pd in conducting carbides, on a non-metal's site"], "method": "Plane-wave PAW DFT in our DFT code, in a neutral periodic cell of the ideal crystal, of fixed size, at 0 K, with no zero-point energy or spin–orbit coupling. The learned potential PET-OMat-S 1.0 proposed starting structures, and gives none of the values. r²SCAN relaxed them with quicker settings: a 2×2×2 k-mesh, a smearing of 0.2 eV, coarser grids, larger cores for a host's late metals, and plane waves that fade out around 390 eV. r²SCAN's energies are single points at those structures, on a 6×6×5 mesh (interpolated from a coarser one) with that cutoff at 390 eV and a search for lower electronic and magnetic states, and are extrapolated from a smearing of 0.1 eV to none. PBEsol, RPBE and optB86b-vdW gave single points on the coarse mesh, with spin only where r²SCAN has moments and with those structures stretched to each one's own lattice, and take r²SCAN's correction for the mesh.", "definitions": "A solution energy is that of putting one guest atom in the crystal, and is positive where that costs energy. The guest comes from face-centred cubic Pd. A removed host atom joins its own pure element (body-centred cubic V; face-centred cubic Al; diamond), so energies for different sites aren't for one equilibrium. A relaxation volume is by how much the defect would swell the crystal at a fixed shape (which the bulk modulus also assumes), from the cell's pressure. The strain energy is roughly what that swelling would take off the solution energy, and hasn't been taken off.", "known_errors": "These solution energies haven't been checked against measurements. In tests, a final mesh 1.6 times as dense moved 9 solution energies by 0.03 eV on average (0.9% of their size, and 0.06 eV at most). Cells of twice the size moved 15 solution energies by 0.05 eV on average (1.4% of their size, and 0.19 eV at most). VASP in our DFT code's place moved 9 solution energies by 0.01 eV on average (0.3% of their size, and 0.03 eV at most).", "host": {"name": "V₂AlC", "structure": "layered MAX phase", "space_group": "P6_3/mmc (194)", "r²SCAN lattice constants, Å": [2.886, 2.886, 13.119], "r²SCAN bulk modulus, GPa": 185, "supercell": "128 sites, at least 11.54 Å from their images", "formation energy, eV per atom": {"r²SCAN": -0.62, "PBEsol": -0.58, "RPBE": -0.56, "optB86b-vdW": -0.57}}, "sites": {"on the V site": {"solution energy, eV": {"against pure V": {"r²SCAN": 1.95, "PBEsol": 1.98, "RPBE": 1.89, "optB86b-vdW": 1.93}}, "agreement": "r²SCAN, PBEsol, RPBE and optB86b-vdW put it from 1.89 to 1.98 eV, a spread of 5% of r²SCAN's value.", "in r²SCAN": {"guest's nearest atoms' distances, Å": {"C": [2.28, 2.28, 2.28], "Al": [2.51, 2.51, 2.51], "V": [2.91, 2.91, 2.91, 2.91, 2.91, 2.91]}, "guest's moment, μB": 0.0, "relaxation volume, Å³": 4.3, "those distances in the perfect crystal, Å": {"C": [2.01, 2.01, 2.01]}, "guest's distance from the site, Å": 0.35, "largest move of a host atom, Å": 0.07, "strain energy of the fixed cell, eV": 0.01, "atoms around the guest (x y z from it, Å)": "C -1.50 0.86 -1.49; C 0.00 -1.73 -1.49; C 1.49 0.86 -1.50; Al 0.00 1.70 1.84; Al -1.47 -0.85 1.84; Al 1.48 -0.85 1.84; V 1.45 2.49 -0.38; V 2.88 0.01 -0.38; V -1.46 2.49 -0.37; V 1.43 -2.51 -0.37; V -2.89 0.01 -0.38; V -1.43 -2.51 -0.38; V 0.00 1.64 -2.58; V 1.42 -0.82 -2.57; V -1.42 -0.82 -2.57"}}, "on the Al site": {"solution energy, eV": {"against pure Al": {"r²SCAN": 0.29, "PBEsol": 0.14, "RPBE": 0.12, "optB86b-vdW": 0.19}}, "agreement": "r²SCAN, PBEsol, RPBE and optB86b-vdW put it from 0.12 to 0.29 eV, a spread of 59% of r²SCAN's value.", "in r²SCAN": {"guest's nearest atoms' distances, Å": {"V": [2.76, 2.76, 2.76, 2.76, 2.76, 2.76], "Al": [2.79, 2.79, 2.8, 2.8, 2.8, 2.8]}, "guest's moment, μB": 0.0, "relaxation volume, Å³": 2.4, "those distances in the perfect crystal, Å": {"V": [2.72, 2.72, 2.72, 2.72, 2.72, 2.72], "Al": [2.89, 2.89, 2.89, 2.89, 2.89, 2.89]}, "guest's distance from the site, Å": 0.01, "largest move of a host atom, Å": 0.09, "strain energy of the fixed cell, eV": 0.0, "atoms around the guest (x y z from it, Å)": "V 1.44 0.83 2.21; V 1.44 0.83 -2.21; V -0.01 -1.67 2.20; V -0.01 -1.67 -2.20; V -1.45 0.83 2.20; V -1.45 0.83 -2.20; Al 2.79 -0.01 0.00; Al 1.39 2.42 0.00; Al 1.40 -2.42 0.00; Al -1.40 2.42 0.00; Al -1.41 -2.42 0.00; Al -2.80 -0.01 0.00"}}, "on the C site": {"solution energy, eV": {"against pure C": {"r²SCAN": 6.0, "PBEsol": 5.92, "RPBE": 5.59, "optB86b-vdW": 5.8}}, "agreement": "r²SCAN, PBEsol, RPBE and optB86b-vdW put it from 5.59 to 6.00 eV, a spread of 7% of r²SCAN's value.", "in r²SCAN": {"guest's nearest atoms' distances, Å": {"V": [2.23, 2.23, 2.23, 2.84, 2.84, 2.84], "Al": [2.7, 2.7, 2.7]}, "guest's moment, μB": 0.0, "relaxation volume, Å³": 20.3, "those distances in the perfect crystal, Å": {"V": [2.01, 2.01, 2.01, 2.01, 2.01, 2.01]}, "guest's distance from the site, Å": 1.18, "largest move of a host atom, Å": 0.58, "strain energy of the fixed cell, eV": 0.16, "atoms around the guest (x y z from it, Å)": "V 1.93 1.11 -0.07; V -1.93 1.11 -0.07; V -0.01 -2.23 -0.07; Al 1.45 -0.85 -2.11; Al -0.01 1.68 -2.11; Al -1.46 -0.84 -2.11; V 1.43 -0.83 2.30; V 0.00 1.66 2.30; V -1.44 -0.83 2.30; C 2.91 -0.01 1.21; C 1.44 2.53 1.21; C 1.46 -2.52 1.21; C -1.45 2.53 1.21; C -1.47 -2.52 1.21; C -2.92 -0.01 1.21; V 2.87 -1.66 0.09; V 0.00 3.32 0.09; V -2.88 -1.66 0.09"}}, "added, as an interstitial": {"solution energy, eV": {"r²SCAN": 2.06, "PBEsol": 2.02, "RPBE": 1.91, "optB86b-vdW": 1.94}, "agreement": "r²SCAN, PBEsol, RPBE and optB86b-vdW put it from 1.91 to 2.06 eV, a spread of 7% of r²SCAN's value.", "in r²SCAN": {"form": "The guest lies off the sites, 1.67 Å from the nearest.", "guest's nearest atoms' distances, Å": {"Al": [2.19, 2.19, 2.19], "V": [2.74, 2.74, 2.74, 2.74, 2.74, 2.74]}, "guest's moment, μB": 0.0, "relaxation volume, Å³": 18.0, "atoms around the guest (x y z from it, Å)": "Al -1.89 1.10 0.00; Al 0.01 -2.19 0.00; Al 1.90 1.10 0.00; V -1.45 -0.83 2.17; V 1.45 -0.84 2.17; V 0.00 1.67 -2.17; V 0.00 1.67 2.17; V 1.45 -0.84 -2.17; V -1.45 -0.83 -2.17; C 0.00 0.00 3.28; C 0.00 0.00 -3.28; Al -2.88 -1.67 0.00; Al 0.00 3.34 0.00; Al 2.89 -1.67 0.00", "strain energy of the fixed cell, eV": 0.12}}}, "run_times": ["r²SCAN relaxation of the perfect supercell, in our DFT code (128 atoms): 65 s on 16 vCPUs (AMD EPYC).", "r²SCAN single points at the full cutoff, on the fine mesh with a search for lower electronic states, and on the coarse mesh, in our DFT code (128 atoms): 1,558 s on 16 vCPUs (AMD EPYC).", "single points in PBEsol, RPBE, optB86b-vdW, in our DFT code (128 atoms): 207 s on 8 vCPUs (AMD EPYC).", "relaxations of a reference crystal or molecule in each functional, in our DFT code, 10 runs (1 to 8 atoms): 4 to 51 s each on 8 vCPUs (AMD EPYC, Intel Xeon).", "a search for single sites' forms with the learned potential PET-OMat-S 1.0, which only proposes structures, 3 runs (128 atoms): 40 to 68 s each on 4 vCPUs (Intel Xeon).", "r²SCAN relaxations of one site, in our DFT code, 3 runs (128 atoms): 108 to 143 s each on 8 vCPUs (AMD EPYC 9755, Intel Xeon 6975P-C).", "r²SCAN single points at the full cutoff, on the fine mesh with a search for lower electronic states, and on the coarse mesh, in our DFT code, 6 runs (128 to 129 atoms): 36 to 87 s each on one H100.", "single points in PBEsol, RPBE, optB86b-vdW, in our DFT code, 4 runs (128 to 129 atoms): 11 to 34 s each on one H100.", "a search for forms and paths with the learned potential PET-OMat-S 1.0, which only proposes structures (129 atoms): 928 s on 8 vCPUs (Intel Xeon).", "a stretch of the search for the lowest path, which is many r²SCAN relaxations and elastic bands, in our DFT code (129 atoms): 370 s on one H100."]}